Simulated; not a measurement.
{"title": "Diffusion of Be through θ-TaN, as an interstitial", "series": ["Be in conducting nitrides, between the sites", "Guests in θ-TaN, between the sites"], "method": "Plane-wave PAW DFT in our DFT code, in a neutral periodic cell of the ideal crystal, of fixed size, at 0 K, with no zero-point energy or spin–orbit coupling. The learned potentials PET-MAD-S 1.6 and PET-OMat-S 1.0 proposed starting structures, and give none of the values. r²SCAN relaxed them with quicker settings: a 2×2×2 k-mesh, a smearing of 0.2 eV, coarser grids, larger cores for a host's late metals, and plane waves that fade out around 390 eV. r²SCAN's energies are single points at those structures, on a 6×6×6 mesh (interpolated from a coarser one) with that cutoff at 510 eV and a search for lower electronic and magnetic states, and are extrapolated from a smearing of 0.1 eV to none. PBEsol, RPBE and optB86b-vdW gave single points on the coarse mesh, with spin only where r²SCAN has moments and with those structures stretched to each one's own lattice, and take r²SCAN's correction for the mesh. Tantalum has 13 valence electrons.", "search": "As the barrier was high, each potential led a search of its own. In the one that is kept, the potential found 5 forms and tried 30 paths between them. Over both, r²SCAN made 28 relaxations, screened the saddles that could matter by single points, and made 14 climbing-image elastic bands, from bent starts. No saddle's vibrations were calculated. Forms in which a whole row of Ta has shifted were set aside, with their lower paths, as only a periodic cell has them. The search lets the guest push out a host atom that stays near, but adds no other defect to the ideal crystal. This is diffusion through the perfect lattice, while in a real film grain boundaries are often much faster.", "definitions": "The migration barrier is the highest saddle of the lowest path found on which the guest can travel without end, over the defect's lowest form. The highest saddle over the guest's own element is the solution energy plus the barrier. The guest comes from hexagonal close-packed Be. A relaxation volume is by how much the defect would swell the crystal at a fixed shape (which the bulk modulus also assumes), and directions are on the conventional cell's three axes.", "known_errors": "Interstitials' barriers in compounds haven't been checked against measurements. In tests, a final mesh 1.6 times as dense moved 9 barriers by 0.01 eV on average (0.4% of their size, and 0.03 eV at most), and 21 vacancies' formation energies by 0.03 eV on average (1.4% of their size, and 0.13 eV at most). Cells of twice the size moved 14 barriers by 0.09 eV on average (3.0% of their size, and 0.39 eV at most), and 12 vacancies' formation energies by 0.07 eV on average (2.3% of their size, and 0.29 eV at most). VASP in our DFT code's place moved 7 barriers by 0.01 eV on average (0.3% of their size, and 0.02 eV at most), and 4 vacancies' formation energies by 0.01 eV on average (0.3% of their size, and 0.02 eV at most). The search can miss a lower path or form. Of 53 routes that a test searched again, twice as hard and with other potentials, 4 ended with a saddle or a resting form over 0.1 eV lower, and 2 with one that much higher, by up to 23% of the barrier. ", "host": {"name": "θ-TaN", "structure": "WC type", "space_group": "P-6m2 (187)", "r²SCAN lattice constants, Å": [2.936, 2.936, 2.885], "r²SCAN bulk modulus, GPa": 357, "supercell": "128 sites, at least 11.54 Å from their images", "formation energy, eV per atom": {"r²SCAN": -1.33, "PBEsol": -1.33, "RPBE": -0.94, "optB86b-vdW": -1.33}, "r²SCAN mean Bader charges, e": {"Ta": 1.66, "N": -1.66}, "r²SCAN chemical potentials, in eV from the pure elements'": {"Ta-rich": {"Ta": 0.0, "N": -2.65}, "N-rich": {"Ta": -2.65, "N": 0.0}}}, "values": {"migration barrier, eV": {"r²SCAN": 4.45, "PBEsol": 4.36, "RPBE": 3.92, "optB86b-vdW": 4.21}, "solution energy, eV": {"r²SCAN": 3.26, "PBEsol": 3.04, "RPBE": 3.12, "optB86b-vdW": 3.07}, "highest saddle over the guest's own element, eV": {"r²SCAN": 7.71, "PBEsol": 7.4, "RPBE": 7.04, "optB86b-vdW": 7.28}, "directions": "That barrier is for travel within the (0 0 1) plane or any equivalent.", "migration barrier in all three dimensions (an upper bound), eV": {"r²SCAN": 5.6, "PBEsol": 5.61, "RPBE": 5.23, "optB86b-vdW": 5.43}, "agreement": "r²SCAN, PBEsol, RPBE and optB86b-vdW put the migration barrier from 3.92 to 4.45 eV, a spread of 12% of r²SCAN's value."}, "rates": {"about": "Each is log₁₀ of a rate in s⁻¹, as ν exp(−E/kT) with that functional's energy. ν is 17 THz, the frequency in a sine-shaped well of the limiting hop's r²SCAN height, length and mass. That leaves out the entropy and the number of equivalent hops, which can add two or more decades, and an error of 0.1 eV is 0.75 decades at 400 °C.", "one interstitial's passages over the highest saddle": {"100 °C": {"r²SCAN": -46.9, "PBEsol": -45.6, "RPBE": -39.7, "optB86b-vdW": -43.7}, "400 °C": {"r²SCAN": -20.1, "PBEsol": -19.4, "RPBE": -16.1, "optB86b-vdW": -18.3}, "800 °C": {"r²SCAN": -7.7, "PBEsol": -7.2, "RPBE": -5.2, "optB86b-vdW": -6.6}}}, "the lowest form, in r²SCAN": {"form": "The guest lies off the sites, 1.7 Å from the nearest.", "guest's nearest atoms' distances, Å": {"N": [1.68, 1.68, 1.68]}, "guest's Bader charge, e": 1.06, "guest's Bader volume, Å³": 3.0, "guest's moment, μB": 0.0, "relaxation volume, Å³": 6.0, "atoms around the guest (x y z from it, Å)": "N 1.45 0.84 0.00; N 0.00 -1.68 0.00; N -1.45 0.84 0.00; Ta 1.52 -0.88 -1.49; Ta 0.00 1.76 -1.49; Ta -1.52 -0.88 -1.49; Ta 1.52 -0.88 1.50; Ta 0.00 1.76 1.50; Ta -1.52 -0.88 1.50; N 0.00 -1.70 -2.90; N 1.47 0.85 -2.90; N -1.47 0.85 -2.90; N 0.00 -1.70 2.90; N 1.47 0.85 2.90; N -1.47 0.85 2.90; N 2.94 -1.70 0.00; N -2.94 -1.70 0.00; N 0.00 3.39 0.00"}, "the highest saddle, in r²SCAN": {"on a hop in which": "the guest moves 2.94 Å", "guest's nearest atoms' distances, Å": {"N": [1.38]}, "guest's Bader charge, e": 1.27, "guest's Bader volume, Å³": 2.4, "guest's moment, μB": 0.0, "relaxation volume, Å³": 12.0, "atoms around the guest (x y z from it, Å)": "N 0.00 1.38 0.00; Ta 0.00 -1.44 1.52; Ta 0.00 -1.44 -1.52; Ta 1.48 1.36 1.47; Ta -1.48 1.36 1.47; Ta 1.48 1.36 -1.47; Ta -1.48 1.36 -1.47; N 1.47 -2.18 0.00; N -1.47 -2.18 0.00; N 0.00 0.46 2.90; N 0.00 0.46 -2.91; N 2.92 0.48 0.00; N -2.92 0.48 0.00; Ta 2.92 -1.24 1.44; Ta -2.92 -1.24 1.44; Ta 2.92 -1.24 -1.44; Ta -2.92 -1.24 -1.44; N 1.55 3.13 0.00; N -1.55 3.13 0.00"}, "path": {"about": "Energies here are r²SCAN's with the quicker settings, over form A, which is the lowest with the final ones. These hops can be repeated without end, and each round advances the guest by 2.54 Å along [2 1 0] on average.", "forms": {"A": {"energy, eV": 0.0, "form": "The guest lies off the sites, 1.7 Å from the nearest."}}, "hops": [{"from": "A", "to": "A", "in which": "the guest moves 2.94 Å", "top, eV": 4.53}]}, "run_times": ["r²SCAN relaxation of the perfect supercell, in our DFT code (128 atoms): 56 s on 16 vCPUs (AMD EPYC).", "r²SCAN single points at the full cutoff, on the fine mesh with a search for lower electronic states, and on the coarse mesh, in our DFT code (128 atoms): 532 s on 16 vCPUs (AMD EPYC).", "single points in PBEsol, RPBE, optB86b-vdW, in our DFT code (128 atoms): 117 s on 8 vCPUs (AMD EPYC).", "relaxations of a reference crystal or molecule in each functional, in our DFT code, 8 runs (1 to 2 atoms): 5 to 23 s each on 8 vCPUs (AMD EPYC).", "a search for forms and paths with the learned potential PET-OMat-S 1.0, which only proposes structures (129 atoms): 702 s on 8 vCPUs (Intel Xeon).", "a stretch of the search for the lowest path, which is many r²SCAN relaxations and elastic bands, in our DFT code, 2 runs (129 atoms): 118 to 368 s each on one H100.", "a search for forms and paths with the learned potential PET-MAD-S 1.6, which only proposes structures (129 atoms): 11,942 s on 8 vCPUs (AMD EPYC).", "r²SCAN single points at the full cutoff, on the fine mesh with a search for lower electronic states, and on the coarse mesh, in our DFT code, 3 runs (129 atoms): 31 to 45 s each on one H100.", "single points in PBEsol, RPBE, optB86b-vdW, in our DFT code (129 atoms): 19 s on one H100."]}